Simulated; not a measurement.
{"material": "P-3m1 Hf₂N₂S(0001) on Fm-3m PbS(100)", "family": "junctions of semiconductors and insulators", "design": {"substrate": "PbS", "film": "Hf2N2S", "fit": 1}, "method": "One abrupt interface between two stoichiometric slabs in vacuum, at 0 K, with the film strained to the substrate. Indices are on the axes of each space group's standard setting. Each crystal was relaxed beforehand in r²SCAN+rVV10 in VASP. The learned potential PET-MAD ranked its faces and endings, and with D3 chose the arrangement, and but for magnetic metals and some other magnets set the film's thinning and inner displacements and each slab's far face, which DFT holds as they are. r²SCAN+rVV10 in our DFT code (PAW, 480 eV, dipole correction) relaxed up to 6 Å on each side of the interface, and the same atoms of each slab alone, for up to three pairs of endings. The values are those of the pair with the highest work of separation less the cost of its two cuts, which is the potential's less what the bare slabs gain in DFT. Band edges are those of the unstrained bulk crystals in HSE06, plus any spin–orbit shift, lined up by the atoms' potentials in each slab's middle, and followed to the interface along any field there. The spin–orbit shifts of PbS are HSE06's own, on that build. They're how far the whole zone's edges move, against the mean potential, when the coupling is turned on. The spin–orbit shifts of Hf₂N₂S are from r²SCAN in VASP.", "check_against_measurements": {"summary": "The valence offsets were compared with published measurements on 103 pairs, whatever face was measured, and the conduction offsets on 40, many of them derived from measured gaps. They were 0.91 and 0.93 eV off (root mean square). Half of the valence offsets were within 0.38 eV, but 19 missed by over 1 eV, and the worst by 3.9 eV. Sorted afterwards, those with a face that is said to be made neutral by a partly filled plane, or with a warning of a field, did no better than predicting no change, and those with a gap of over 6 eV were about 1.2 eV off. The work and the dipole are unchecked. About a fifth of the library was added after this comparison: most of its magnets, ordered alloys and semimetals, every crystal of over 24 atoms, and those with Pr, Nd or a noble gas.", "properties": {"valence offset": {"bar": "missed, with a mean error in a change of 0.92 eV, against a bar of 0.35 and 1.76 for predicting no change", "least_change_taken_as_resolved": "0.95 eV"}, "conduction offset": {"bar": "missed, with a mean error in a change of 0.70 eV, against a bar of 0.35 and 1.42 for predicting no change", "least_change_taken_as_resolved": "0.95 eV"}}}, "known_limit": "Our DFT code often warns that a k-mesh, which is shifted off Γ, lacks the crystal's symmetry. For 107 bulk crystals with that warning, the HSE06 gaps were within 0.1 eV of VASP's. Its effect on the slabs is untested.", "warnings": ["Nothing tests how far the two crystals would react in time, or whether this interface could be grown. Other faces, endings or oxygen contents can give very different values."], "caution": "Some of these results are doubtful; see the notes after them.", "substrate": {"formula": "PbS", "space_group": "Fm-3m", "lattice_lengths_A": [5.944, 5.944, 5.944], "face": "(100)", "cells_in_the_ending": 1, "outer_planes_before_relaxing": "PbS, PbS at 3.0 Å", "on_the_relaxed_bare_face": "each element's outermost atom lies at a depth of 0.0 Å for Pb and 0.0 Å for S", "hse06_gap_eV": 0.3, "r2scan_rvv10_gap_without_spin_orbit_coupling_eV": 0.59, "spin_orbit_coupling_included": true, "bare_ionisation_energy_eV": 4.4, "bare_electron_affinity_eV": 4.1}, "film": {"formula": "Hf2N2S", "space_group": "P-3m1", "lattice_lengths_A": [3.571, 3.571, 6.394], "face": "(0001)", "cells_in_the_ending": 1, "outer_planes_before_relaxing": "N, Hf at 0.4 Å, S at 2.3 Å", "on_the_relaxed_bare_face": "each element's outermost atom lies at a depth of 0.0 Å for N, 0.6 Å for Hf and 2.5 Å for S", "note": "The lattice lengths are the unstrained crystal's, and the bare levels the strained film's.", "hse06_gap_eV": 1.75, "r2scan_rvv10_gap_without_spin_orbit_coupling_eV": 1.18, "spin_orbit_coupling_included": true, "bare_ionisation_energy_eV": 6.08, "bare_electron_affinity_eV": 4.33}, "fit": "5 cells of Hf₂N₂S(0001) on 3 of PbS(100), with [1-100] along [001], in 53.0 Å² and 148 atoms; the film is strained by −0.1% and −3.9% in the plane and +1.5% along its normal", "values": {"valence_offset_eV": -0.64, "conduction_offset_eV": 0.81, "work_of_separation_J_per_m2": 0.62, "shortest_distance_across_A": 2.55, "interface_dipole_eV": 1.04, "alignment": "straddling (type I), with the lower conduction edge in PbS and the higher valence edge in PbS"}, "standard_errors": {}, "definitions": {"valence_offset_eV": "The film's valence edge less the substrate's.", "conduction_offset_eV": "The film's conduction edge less the substrate's.", "work_of_separation_J_per_m2": "The energy to part the interface into two relaxed slabs, with the film still strained.", "shortest_distance_across_A": "The shortest distance between an atom of the substrate and one of the film.", "interface_dipole_eV": "How far joining raises the film's levels against the substrate's, from where a common vacuum level puts them."}, "search": ["the learned potential PET-MAD, with D3's dispersion, relaxed 32 placings, and has a work of separation of 0.60 J/m² for this one", "PbS ends, before relaxing and in one cell of its face, in PbS, PbS at 3.0 Å", "Hf₂N₂S ends, before relaxing and in one cell of its face, in N, Hf at 0.4 Å, S at 2.3 Å"], "other_endings": [], "bonding": "shortest distance across 2.55 Å (Hf–S, the film's atom first); contacts within 1.17 times their covalent radii and 0.7 Å of both atoms' shortest: Hf–S 1.9 per nm² at 2.55 Å, Hf–Pb 3.8 per nm² at 3.50 Å", "structure": {"cell_A": [[4.203, 4.203, 0.0], [-8.407, 4.203, 0.0], [0.0, 0.0, 61.44]], "symbols": "Pb S Pb S Pb S Pb S Pb S Pb S Pb S Pb S Pb S Pb S Pb S Pb S Pb S Pb S Pb S Pb S Pb S Pb S Pb S Pb S Pb S Pb S Pb S Pb S N Hf S Hf N N Hf S Hf N N Hf S Hf N N Hf S Hf N N Hf S Hf N N Hf S Hf N N Hf S Hf N N Hf S Hf N N Hf S Hf N N Hf S Hf N N Hf S Hf N N Hf S Hf N N Hf S Hf N N Hf S Hf N N Hf S Hf N N Hf S Hf N N Hf S Hf N N Hf S Hf N N Hf S Hf N N Hf S Hf N", "substrate_atoms": 48, "positions_from_the_learned_potential_A": [[-2.1, 6.31, 6.75], [-4.2, 4.21, 6.8], [-4.2, 4.2, 9.57], [-2.1, 6.3, 9.53], [-2.1, 6.3, 12.68], [-4.2, 4.2, 12.68], [-4.2, 4.2, 15.65], [-2.1, 6.3, 15.65], [-2.1, 6.3, 18.63], [-4.2, 4.2, 18.63], [-4.2, 4.2, 21.6], [-2.1, 6.3, 21.6], [-2.1, 6.3, 24.65], [-4.18, 4.18, 24.69], [-4.35, 4.1, 27.59], [-2.02, 6.31, 27.39], [-6.3, 6.31, 6.75], [0.01, 0.01, 6.8], [-4.2, 8.4, 9.57], [-6.3, 6.3, 9.53], [2.1, 2.1, 12.68], [0.0, 0.0, 12.68], [-0.0, 0.0, 15.65], [2.1, 2.1, 15.65], [2.1, 2.1, 18.63], [-0.0, 0.0, 18.63], [-0.0, 0.0, 21.6], [-6.3, 6.3, 21.6], [2.09, 2.1, 24.65], [-0.02, 0.02, 24.69], [-4.29, 8.25, 27.59], [2.11, 2.18, 27.4], [-2.1, 2.1, 6.75], [0.01, 4.21, 6.8], [0.0, 4.2, 9.57], [-2.1, 2.1, 9.53], [-2.1, 2.1, 12.68], [-0.0, 4.2, 12.68], [-0.0, 4.2, 15.65], [-2.1, 2.1, 15.65], [-2.1, 2.1, 18.63], [-0.0, 4.2, 18.63], [-0.0, 4.2, 21.6], [-2.1, 2.1, 21.6], [-2.11, 2.09, 24.53], [-0.01, 4.19, 24.55], [-0.08, 4.11, 27.59], [-2.09, 2.11, 27.72], [-7.82, 3.93, 54.69], [2.84, 4.51, 54.12], [-5.01, 6.73, 52.21], [-3.63, 8.12, 50.31], [2.83, 4.5, 49.83], [-3.65, 8.1, 48.11], [2.82, 4.48, 47.63], [-5.03, 6.72, 45.72], [-3.63, 8.12, 43.82], [2.83, 4.5, 43.34], [-3.65, 8.1, 41.62], [2.82, 4.48, 41.14], [-5.03, 6.72, 39.24], [-3.63, 8.12, 37.33], [2.83, 4.5, 36.85], [-3.66, 8.09, 35.14], [2.81, 4.48, 34.66], [-5.08, 6.72, 32.79], [-3.65, 8.09, 31.0], [2.85, 4.38, 30.24], [-1.94, 2.25, 54.69], [-3.89, 2.82, 54.12], [0.87, 5.05, 52.21], [-1.95, 2.24, 50.31], [-3.89, 2.81, 49.83], [-1.97, 2.22, 48.11], [-3.91, 2.8, 47.63], [0.86, 5.04, 45.72], [-1.95, 2.24, 43.82], [-3.89, 2.81, 43.34], [-1.97, 2.22, 41.62], [-3.91, 2.8, 41.14], [0.86, 5.04, 39.24], [-1.95, 2.24, 37.33], [-3.89, 2.81, 36.85], [-1.97, 2.22, 35.13], [-3.91, 2.79, 34.66], [0.84, 5.02, 32.69], [-2.0, 2.19, 30.3], [-4.01, 2.84, 30.24], [1.42, 3.09, 54.69], [-0.52, 3.67, 54.12], [0.03, 1.69, 52.21], [1.41, 3.08, 50.31], [-0.53, 3.66, 49.83], [1.4, 3.06, 48.11], [-0.55, 3.64, 47.63], [0.01, 1.67, 45.72], [1.41, 3.08, 43.82], [-0.53, 3.66, 43.34], [1.4, 3.06, 41.62], [-0.55, 3.64, 41.14], [0.01, 1.67, 39.24], [1.41, 3.08, 37.33], [-0.53, 3.66, 36.85], [1.39, 3.06, 35.14], [-0.55, 3.64, 34.64], [-0.0, 1.66, 32.76], [1.41, 3.02, 30.9], [-0.52, 3.68, 30.16], [-4.46, 4.77, 54.69], [-6.41, 5.35, 54.12], [-5.85, 3.37, 52.21], [-4.47, 4.76, 50.31], [-6.41, 5.34, 49.83], [-4.49, 4.74, 48.11], [-6.43, 5.32, 47.63], [-5.87, 3.36, 45.72], [-4.47, 4.76, 43.82], [-6.41, 5.34, 43.34], [-4.49, 4.74, 41.62], [-6.43, 5.32, 41.14], [-5.87, 3.36, 39.24], [-4.47, 4.76, 37.33], [-6.41, 5.34, 36.85], [-4.5, 4.73, 35.14], [-6.46, 5.32, 34.68], [-5.88, 3.31, 32.79], [-4.51, 4.74, 31.0], [-6.45, 5.27, 30.38], [-1.1, 5.61, 54.69], [-3.04, 6.19, 54.12], [-2.49, 4.21, 52.21], [-1.11, 5.6, 50.31], [-3.05, 6.18, 49.83], [-1.12, 5.58, 48.11], [-3.07, 6.16, 47.63], [-2.51, 4.2, 45.72], [-1.11, 5.6, 43.82], [-3.05, 6.18, 43.34], [-1.12, 5.58, 41.62], [-3.07, 6.16, 41.14], [-2.51, 4.2, 39.24], [-1.11, 5.6, 37.33], [-3.05, 6.18, 36.85], [-1.12, 5.57, 35.14], [-3.07, 6.14, 34.68], [-2.53, 4.18, 32.76], [-1.17, 5.6, 30.9], [-3.13, 6.15, 30.38]], "relaxed_positions_A": [[-2.1, 6.31, 6.75], [-4.2, 4.21, 6.8], [-4.2, 4.2, 9.57], [-2.1, 6.3, 9.53], [-2.1, 6.3, 12.68], [-4.2, 4.2, 12.68], [-4.2, 4.2, 15.65], [-2.1, 6.3, 15.65], [-2.1, 6.3, 18.63], [-4.2, 4.2, 18.63], [-4.2, 4.2, 21.6], [-2.1, 6.3, 21.6], [-2.1, 6.29, 24.63], [-4.17, 4.19, 24.7], [-4.35, 4.15, 27.58], [-2.01, 6.32, 27.4], [-6.3, 6.31, 6.75], [0.01, 0.01, 6.8], [-4.2, 8.4, 9.57], [-6.3, 6.3, 9.53], [2.1, 2.1, 12.68], [0.0, 0.0, 12.68], [0.0, 0.0, 15.65], [2.1, 2.1, 15.65], [2.1, 2.1, 18.63], [0.0, 0.0, 18.63], [0.0, 0.0, 21.6], [-6.3, 6.3, 21.6], [2.1, 2.1, 24.63], [-0.01, 0.03, 24.7], [-4.26, 8.25, 27.57], [2.12, 2.19, 27.4], [-2.1, 2.1, 6.75], [0.01, 4.21, 6.8], [0.0, 4.2, 9.57], [-2.1, 2.1, 9.53], [-2.1, 2.1, 12.68], [0.0, 4.2, 12.68], [0.0, 4.2, 15.65], [-2.1, 2.1, 15.65], [-2.1, 2.1, 18.63], [0.0, 4.2, 18.63], [0.0, 4.2, 21.6], [-2.1, 2.1, 21.6], [-2.1, 2.1, 24.51], [-0.01, 4.18, 24.57], [-0.06, 4.13, 27.56], [-2.06, 2.13, 27.72], [-7.83, 3.93, 54.74], [2.83, 4.5, 54.17], [-5.02, 6.73, 52.26], [-3.64, 8.12, 50.36], [2.83, 4.49, 49.88], [-3.65, 8.1, 48.16], [2.81, 4.48, 47.68], [-5.04, 6.71, 45.77], [-3.64, 8.12, 43.87], [2.83, 4.49, 43.39], [-3.65, 8.1, 41.67], [2.81, 4.48, 41.19], [-5.04, 6.71, 39.28], [-3.64, 8.12, 37.38], [2.83, 4.49, 36.9], [-3.66, 8.09, 35.18], [2.8, 4.48, 34.7], [-5.08, 6.71, 32.82], [-3.66, 8.08, 31.02], [2.84, 4.38, 30.27], [-1.94, 2.25, 54.74], [-3.89, 2.82, 54.17], [0.87, 5.05, 52.26], [-1.96, 2.23, 50.36], [-3.9, 2.81, 49.88], [-1.97, 2.22, 48.16], [-3.91, 2.8, 47.68], [0.85, 5.03, 45.77], [-1.96, 2.23, 43.87], [-3.9, 2.81, 43.39], [-1.97, 2.22, 41.67], [-3.91, 2.8, 41.19], [0.85, 5.03, 39.28], [-1.96, 2.23, 37.38], [-3.9, 2.81, 36.9], [-1.98, 2.21, 35.18], [-3.91, 2.79, 34.7], [0.83, 5.02, 32.73], [-2.01, 2.19, 30.27], [-4.02, 2.83, 30.27], [1.42, 3.09, 54.74], [-0.53, 3.66, 54.17], [0.03, 1.68, 52.26], [1.4, 3.07, 50.36], [-0.54, 3.65, 49.88], [1.39, 3.06, 48.16], [-0.55, 3.64, 47.68], [0.01, 1.67, 45.77], [1.41, 3.07, 43.87], [-0.54, 3.65, 43.39], [1.39, 3.06, 41.67], [-0.55, 3.64, 41.19], [0.01, 1.67, 39.28], [1.41, 3.07, 37.38], [-0.54, 3.65, 36.9], [1.38, 3.06, 35.18], [-0.55, 3.63, 34.68], [0.0, 1.65, 32.8], [1.4, 3.02, 30.93], [-0.52, 3.67, 30.2], [-4.47, 4.77, 54.74], [-6.41, 5.34, 54.17], [-5.86, 3.37, 52.26], [-4.48, 4.76, 50.36], [-6.42, 5.33, 49.88], [-4.49, 4.74, 48.16], [-6.44, 5.32, 47.68], [-5.88, 3.35, 45.77], [-4.48, 4.75, 43.87], [-6.42, 5.33, 43.39], [-4.49, 4.74, 41.67], [-6.44, 5.32, 41.19], [-5.88, 3.35, 39.28], [-4.48, 4.75, 37.38], [-6.42, 5.33, 36.9], [-4.51, 4.73, 35.18], [-6.46, 5.32, 34.72], [-5.89, 3.31, 32.82], [-4.52, 4.73, 31.02], [-6.46, 5.26, 30.41], [-1.1, 5.61, 54.74], [-3.05, 6.18, 54.17], [-2.5, 4.21, 52.26], [-1.12, 5.6, 50.36], [-3.06, 6.17, 49.88], [-1.13, 5.58, 48.16], [-3.07, 6.16, 47.68], [-2.51, 4.19, 45.77], [-1.12, 5.59, 43.87], [-3.06, 6.17, 43.39], [-1.13, 5.58, 41.67], [-3.07, 6.16, 41.19], [-2.51, 4.19, 39.28], [-1.12, 5.59, 37.38], [-3.06, 6.17, 36.9], [-1.13, 5.57, 35.18], [-3.07, 6.14, 34.72], [-2.54, 4.19, 32.8], [-1.17, 5.59, 30.93], [-3.13, 6.14, 30.41]], "largest_force_eV_per_A": 0.036}, "notes_on_the_results": {"warnings": ["Spin–orbit coupling may close or invert PbS's gap, so its edges may be out by a few tenths of an eV.", "The comparison with measurements had no search of the whole zone, and took every spin–orbit shift from r²SCAN, so it doesn't test how the edges of PbS are found here."]}, "run_times": ["structure search with the learned potential PET-MAD and D3 (148 atoms): 269 s on 16 vCPUs (AMD EPYC).", "r²SCAN+rVV10 potentials and edges of a bulk crystal in our DFT code, 2 runs (2 to 5 atoms): 5 s each on 16 vCPUs (AMD EPYC).", "HSE06 band edges of a bulk crystal in our DFT code, 2 runs (2 to 5 atoms): 7 to 8 s each on 16 vCPUs (AMD EPYC).", "r²SCAN+rVV10 relaxation of a slab in our DFT code, 3 runs (48 to 148 atoms): 27 to 945 s each on 16 vCPUs (AMD EPYC, Intel Xeon).", "r²SCAN+rVV10 single point of a slab in our DFT code, 3 runs (48 to 148 atoms): 19 to 338 s each on 16 vCPUs (AMD EPYC, Intel Xeon).", "HSE06 band edges of PbS, at listed points and over the zone, in our DFT code (2 atoms): 9 s on 16 vCPUs (AMD EPYC).", "HSE06 band edges of PbS over the zone, without and with spin–orbit coupling, each started from r²SCAN, in our DFT code (2 atoms): 54 s on 16 vCPUs (Intel Xeon).", "HSE06 band edges of Hf₂N₂S, at listed points and over the zone, in our DFT code (5 atoms): 13 s on 16 vCPUs (AMD EPYC)."]}